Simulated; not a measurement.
{"formula": "Ba2Nb2O7", "space_group": "Cmc2_1", "property": "Raman spectrum", "method": {"name": "harmonic modes at Γ, from force constants, Born charges and Raman tensors by perturbation theory in r²SCAN, with Placzek's formula for a powder's areas at 532 nm and 300 K, off resonance", "program": "The DFT code, with our own scripts for the modes, their symmetries and their areas", "known_error": "In our tests on 40 insulators, half of 110 measured Raman lines were met within 1.4%, and nine in ten within 7%; the line of largest area was the one that is measured strongest in 8 of 10 crystals (whose spectra we took from memory), and no efficiency was set against a measured one."}, "notes": ["Strongest means of largest area. Widths aren't calculated, and a narrow line may stand taller.", "Only a few kinds of bond are examined in naming a mode's motion, so it may also stretch others.", "The remaining notes are on the crystal's structure and ground state.", "In a wide-gap oxide of Ti, V, Nb, Ta, Mo or W, the gap in r²SCAN is typically 0 to 15% below the measured edge of absorption, by our tests."], "caution": "Some of these results are doubtful; see the notes after them.", "structure": {"cell": {"a": 4.018, "b": 27.277, "c": 6.019}, "sites": [["Ba", "4a", 0, 0.0514, 0], ["Ba", "4a", 0, 0.2008, 0.4276], ["Nb", "4a", 0, 0.3364, 0.451], ["Nb", "4a", 0, 0.4389, 0.9934], ["O", "4a", 0, 0.0531, 0.5242], ["O", "4a", 0, 0.1527, 0.9833], ["O", "4a", 0, 0.2873, 0.6632], ["O", "4a", 0, 0.2968, 0.2116], ["O", "4a", 0, 0.3906, 0.7828], ["O", "4a", 0, 0.403, 0.2788], ["O", "4a", 0, 0.4941, 0.7899]], "relaxed_in": "r²SCAN", "starting_structure": "a guess, made by putting other elements into another crystal's structure, and relaxing or resizing it with learned potentials"}, "values": {"lines_allowed_by_symmetry": 63, "strongest_line_cm-1": 95, "strongest_line_percent_of_area": 10, "strongest_line_efficiency_1e-9_per_cm_per_sr": 230, "total_efficiency_1e-9_per_cm_per_sr": 2300, "lines": [{"frequency_cm-1": 39, "symmetry": "B2", "area_percent_of_strongest": null, "kinetic_energy_and_motion": "Ba 47%, Nb 34%, O 19%"}, {"frequency_cm-1": 39, "symmetry": "A2", "area_percent_of_strongest": null, "kinetic_energy_and_motion": "Nb 81%, Ba 16%"}, {"frequency_cm-1": 42, "symmetry": "A1", "area_percent_of_strongest": null, "kinetic_energy_and_motion": "Ba 64%, O 19%, Nb 17%"}, {"frequency_cm-1": 51, "symmetry": "B1", "area_percent_of_strongest": 5, "kinetic_energy_and_motion": "Nb 74%, Ba 20%"}, {"frequency_cm-1": 64, "symmetry": "B2", "area_percent_of_strongest": 3, "kinetic_energy_and_motion": "Ba 64%, Nb 22%"}, {"frequency_cm-1": 64, "symmetry": "A2", "area_percent_of_strongest": 17, "kinetic_energy_and_motion": "Nb 89%"}, {"frequency_cm-1": 65, "symmetry": "A1", "area_percent_of_strongest": 21, "kinetic_energy_and_motion": "Ba 84%"}, {"frequency_cm-1": 73, "symmetry": "B1", "area_percent_of_strongest": 42, "kinetic_energy_and_motion": "Nb 52%, Ba 31%, O 17%"}, {"frequency_cm-1": 78, "symmetry": "A1", "area_percent_of_strongest": 59, "kinetic_energy_and_motion": "Ba 46%, Nb 33%, O 21%"}, {"frequency_cm-1": 80, "symmetry": "B2", "area_percent_of_strongest": 18, "kinetic_energy_and_motion": "Ba 75%"}, {"frequency_cm-1": 95, "symmetry": "A2", "area_percent_of_strongest": 100, "kinetic_energy_and_motion": "Ba 74%"}, {"frequency_cm-1": 101, "symmetry": "B1", "area_percent_of_strongest": 19, "kinetic_energy_and_motion": "Ba 53%, Nb 35%"}, {"frequency_cm-1": 104, "symmetry": "A2", "area_percent_of_strongest": 15, "kinetic_energy_and_motion": "Ba 87%"}, {"frequency_cm-1": 113, "symmetry": "A1", "area_percent_of_strongest": 31, "kinetic_energy_and_motion": "Nb 45%, O 29%, Ba 26%"}, {"frequency_cm-1": 128, "symmetry": "A1", "area_percent_of_strongest": 5, "kinetic_energy_and_motion": "Ba 50%, O 30%, Nb 20%"}, {"frequency_cm-1": 131, "symmetry": "B2", "area_percent_of_strongest": 2, "kinetic_energy_and_motion": "Ba 48%, O 28%, Nb 25%"}, {"frequency_cm-1": 136, "symmetry": "B2", "area_percent_of_strongest": 2, "kinetic_energy_and_motion": "Ba 56%, Nb 27%, O 17%"}, {"frequency_cm-1": 145, "symmetry": "B2", "area_percent_of_strongest": 4, "kinetic_energy_and_motion": "Nb 40%, O 33%, Ba 27%"}, {"frequency_cm-1": 146, "symmetry": "A1", "area_percent_of_strongest": 20, "kinetic_energy_and_motion": "Nb 36%, Ba 36%, O 29%"}, {"frequency_cm-1": 146, "symmetry": "B1", "area_percent_of_strongest": 8, "kinetic_energy_and_motion": "O 61%, Ba 36%"}, {"frequency_cm-1": 163, "symmetry": "A1", "area_percent_of_strongest": 12, "kinetic_energy_and_motion": "O 53%, Ba 26%, Nb 21%"}, {"frequency_cm-1": 175, "symmetry": "B2", "area_percent_of_strongest": 7, "kinetic_energy_and_motion": "O 53%, Nb 26%, Ba 21%"}, {"frequency_cm-1": 179, "symmetry": "A1", "area_percent_of_strongest": 19, "kinetic_energy_and_motion": "O 77%, Nb 17%"}, {"frequency_cm-1": 183, "symmetry": "A2", "area_percent_of_strongest": 67, "kinetic_energy_and_motion": "O 90%"}, {"frequency_cm-1": 225, "symmetry": "A1", "area_percent_of_strongest": 7, "kinetic_energy_and_motion": "O 85%"}, {"frequency_cm-1": 234, "symmetry": "B2", "area_percent_of_strongest": 2, "kinetic_energy_and_motion": "O 82%"}, {"frequency_cm-1": 246, "symmetry": "B2", "area_percent_of_strongest": 1, "kinetic_energy_and_motion": "O 91%"}, {"frequency_cm-1": 255, "symmetry": "B1", "area_percent_of_strongest": 6, "kinetic_energy_and_motion": "O 93%"}, {"frequency_cm-1": 262, "symmetry": "A2", "area_percent_of_strongest": 24, "kinetic_energy_and_motion": "O 96%"}, {"frequency_cm-1": 274, "symmetry": "B1", "area_percent_of_strongest": 17, "kinetic_energy_and_motion": "O 95%"}, {"frequency_cm-1": 281, "symmetry": "B2", "area_percent_of_strongest": 10, "kinetic_energy_and_motion": "O 86%"}, {"frequency_cm-1": 288, "symmetry": "A1", "area_percent_of_strongest": 11, "kinetic_energy_and_motion": "O 90%"}, {"frequency_cm-1": 289, "symmetry": "A2", "area_percent_of_strongest": 16, "kinetic_energy_and_motion": "O 97%"}, {"frequency_cm-1": 307, "symmetry": "A1", "area_percent_of_strongest": 34, "kinetic_energy_and_motion": "O 87%"}, {"frequency_cm-1": 308, "symmetry": "B2", "area_percent_of_strongest": 9, "kinetic_energy_and_motion": "O 78%, Nb 19%"}, {"frequency_cm-1": 314, "symmetry": "A1", "area_percent_of_strongest": 20, "kinetic_energy_and_motion": "O 90%"}, {"frequency_cm-1": 321, "symmetry": "A2", "area_percent_of_strongest": 4, "kinetic_energy_and_motion": "O 98%"}, {"frequency_cm-1": 330, "symmetry": "A1", "area_percent_of_strongest": 19, "kinetic_energy_and_motion": "O 80%, Nb 20%"}, {"frequency_cm-1": 331, "symmetry": "B1", "area_percent_of_strongest": 32, "kinetic_energy_and_motion": "O 98%"}, {"frequency_cm-1": 351, "symmetry": "A2", "area_percent_of_strongest": "<1", "kinetic_energy_and_motion": "O 99%"}, {"frequency_cm-1": 358, "symmetry": "B1", "area_percent_of_strongest": 11, "kinetic_energy_and_motion": "O 100%"}, {"frequency_cm-1": 360, "symmetry": "B2", "area_percent_of_strongest": 2, "kinetic_energy_and_motion": "O 92%"}, {"frequency_cm-1": 370, "symmetry": "B2", "area_percent_of_strongest": 4, "kinetic_energy_and_motion": "O 76%, Nb 24%"}, {"frequency_cm-1": 370, "symmetry": "A1", "area_percent_of_strongest": 14, "kinetic_energy_and_motion": "O 81%, Nb 18%"}, {"frequency_cm-1": 391, "symmetry": "B2", "area_percent_of_strongest": "<1", "kinetic_energy_and_motion": "O 72%, Nb 27%"}, {"frequency_cm-1": 403, "symmetry": "A1", "area_percent_of_strongest": 3, "kinetic_energy_and_motion": "O 85%"}, {"frequency_cm-1": 420, "symmetry": "B2", "area_percent_of_strongest": 2, "kinetic_energy_and_motion": "O 90%"}, {"frequency_cm-1": 437, "symmetry": "B2", "area_percent_of_strongest": "<1", "kinetic_energy_and_motion": "O 94%"}, {"frequency_cm-1": 438, "symmetry": "A1", "area_percent_of_strongest": 2, "kinetic_energy_and_motion": "O 80%, Nb 19%"}, {"frequency_cm-1": 450, "symmetry": "A2", "area_percent_of_strongest": "<1", "kinetic_energy_and_motion": "O 100%; stretches Nb–O"}, {"frequency_cm-1": 457, "symmetry": "B1", "area_percent_of_strongest": 3, "kinetic_energy_and_motion": "O 100%; stretches Nb–O"}, {"frequency_cm-1": 481, "symmetry": "A2", "area_percent_of_strongest": 18, "kinetic_energy_and_motion": "O 100%; stretches Nb–O"}, {"frequency_cm-1": 494, "symmetry": "B1", "area_percent_of_strongest": 10, "kinetic_energy_and_motion": "O 100%; stretches Nb–O"}, {"frequency_cm-1": 532, "symmetry": "B2", "area_percent_of_strongest": 4, "kinetic_energy_and_motion": "O 87%; stretches Nb–O"}, {"frequency_cm-1": 579, "symmetry": "A1", "area_percent_of_strongest": 26, "kinetic_energy_and_motion": "O 90%; stretches Nb–O"}, {"frequency_cm-1": 613, "symmetry": "A1", "area_percent_of_strongest": 41, "kinetic_energy_and_motion": "O 88%; stretches Nb–O"}, {"frequency_cm-1": 662, "symmetry": "B2", "area_percent_of_strongest": 9, "kinetic_energy_and_motion": "O 88%; stretches Nb–O"}, {"frequency_cm-1": 690, "symmetry": "A1", "area_percent_of_strongest": 1, "kinetic_energy_and_motion": "O 85%; stretches Nb–O"}, {"frequency_cm-1": 728, "symmetry": "B2", "area_percent_of_strongest": 3, "kinetic_energy_and_motion": "O 85%; stretches Nb–O"}, {"frequency_cm-1": 783, "symmetry": "B2", "area_percent_of_strongest": 6, "kinetic_energy_and_motion": "O 93%; stretches Nb–O"}, {"frequency_cm-1": 819, "symmetry": "A1", "area_percent_of_strongest": 75, "kinetic_energy_and_motion": "O 89%; stretches Nb–O"}, {"frequency_cm-1": 856, "symmetry": "B2", "area_percent_of_strongest": 13, "kinetic_energy_and_motion": "O 91%; stretches Nb–O"}, {"frequency_cm-1": 862, "symmetry": "A1", "area_percent_of_strongest": 82, "kinetic_energy_and_motion": "O 90%; stretches Nb–O"}], "optical_modes_by_where_symmetry_allows_them": {"Raman": "11A2", "Raman and infrared": "21A1 + 10B1 + 21B2"}, "mean_electronic_permittivity": 4.41}, "ground_state": {"method": "r²SCAN", "program": "dft", "energy_above_hull_meV_per_atom": 10, "magnetic_order": "none"}, "notes_on_the_results": {"notes": ["Its lines under 50 cm⁻¹ aren't counted among the strongest, in the shares or in the efficiencies. They lie close to the laser's own line, and their areas go nearly as the inverse square of an unsure frequency. As calculated, and in percent of the strongest line above 50 cm⁻¹, those areas are 26 at 39, 615 at 39 and 126 at 42 cm⁻¹.", "The line at 862 cm⁻¹ is 82% as strong as the strongest, so a small error could make them change places.", "In the vibration at 95 cm⁻¹, with the largest move of an atom taken as 0.1 Å, the first-order changes of length include −0.12 to +0.12 Å for Nb–O (1.80 to 2.09 Å long, and changing most at 2.04) and −0.10 to +0.10 Å for Ba–O (2.58 to 3.07 Å long, and changing most at 2.84).", "For the three strongest lines above 50 cm⁻¹, the sites with at least 15% of the kinetic energy are: Ba1 (49%) and Ba2 (25%) in the A2 line at 95 cm⁻¹; O4 (60%) and O3 (26%) in the A1 line at 862 cm⁻¹; O5 (69%) and O6 (18%) in the A1 line at 819 cm⁻¹. An element's sites are numbered in the structure's order.", "Polar modes are given at their transverse frequencies, with only the Raman area that is scattered within about 15 cm⁻¹ of those. Their longitudinal and oblique waves scatter at other frequencies, up to 873 cm⁻¹, and are left out of the lines, the total and the shares.", "A separate calculation of its harmonic spectrum, by frozen waves, found no imaginary mode at its own wavevectors."]}, "run_times": {"this_property": ["r²SCAN DFPT Γ-point phonons, permittivity and Born charges with their ground state (22 atoms, 40 k-points, further k-points of its own for the field's response): 1.8 min on 16 vCPUs (AMD EPYC).", "r²SCAN DFPT Γ-point phonons with their ground state (22 atoms, 120 k-points): 3.3 min on 16 vCPUs (AMD EPYC).", "r²SCAN DFPT Raman tensors and χ⁽²⁾ with their ground state (22 atoms, 15 k-points, 144-point k-mesh for the density and further k-points of its own for the field's response): 2.6 min on 16 vCPUs (AMD EPYC).", "Together these used 2.0 vCPU-hours."]}}